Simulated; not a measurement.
{"series": "W clusters on graphene", "what_changes": "the number of atoms", "about": "These values are gathered from the members' own records, and the series may have further members that aren't given here. A pair of members is compared in the methods that have both. The methods disagree on it if two put it in opposite orders, each by more than any stated margin, and it's otherwise too close to tell if one is within that margin. Signs are counted likewise. A percentage is null where the mean size is within the margin. Agreement between methods doesn't show that they're right.", "quantities": [{"quantity": "heaped less flat, for the whole cluster (positive if flat is lower), in eV", "methods_and_checks": ["Slab DFT in our DFT code, on the lowest flat and heaped clusters that a search with learned potentials and DFT found. Each semilocal method relaxed those, and any hybrid's or VASP's values are single points. A positive binding is a gain. One that breaks or much stretches a bond of the slab counts as reacted, and is used only where no other was found, or where most clusters react. A cluster is heaped if an atom sits on top of others, or stands over 1.2 Å above one and clearly further from the slab, so an upright one counts. Any other is called flat, and can be tilted, puckered or even three-dimensional. Either may be a saddle. This method missed our own marks against measurements. In r²SCAN+rVV10, dimers' binding on metals had a median error of 47% (0.09 eV; always guessing the measured median gives 34%), too strong in 6 of 14, with the right sign in 10 of 11 changes over 0.1 eV. Lone atoms' binding, nearly all on metals, had a median error of 26% (0.53 eV; always guessing the measured median gives 15%), too strong in 21 of 26, with the right sign in 48 of 62 changes over 0.1 eV. Whether the flat cluster of six is the lower gave the observed wetting in 50 of 59 pairs, and wrongly said 'wets' in 9 and 'does not wet' in 0, while guessing that metals alone are wetted gets 50. No nitride, silica or passivated face was among these. The search can miss a form's lowest cluster, and the slab, its mesh or a sheet's cell can be too small. A search of twice the effort from another seed, on 25 random pairs whose surface mostly stays intact, ended over 0.1 eV lower for 8 of 129 structures and as much higher for 1 (by at most 1.2 eV, or 11% of that one's binding against free atoms). It found 6 forms that the first hadn't, and missed 3. With a denser mesh (and a metal one layer thicker) or a wider sheet, the binding per atom of 12 clusters of four against free atoms moved by at most 0.09 eV (2%). Heaped less flat moved by at most 0.11 eV (10% of its mean size), but for one case whose new search missed the lowest heap, by 2.0 eV."], "members": [{"member": "2 atoms", "note": "In PBEsol its lone adatom is another, from a wider search.", "r²SCAN+rVV10": 0.03, "PBEsol": -0.12, "rev-vdW-DF2": -0.16}, {"member": "3 atoms", "note": "In PBEsol its lone adatom is another, from a wider search.", "r²SCAN+rVV10": -0.07, "PBEsol": -0.16, "rev-vdW-DF2": -0.17}, {"member": "4 atoms", "note": "In PBEsol its lone adatom is another, from a wider search.", "r²SCAN+rVV10": -1.12, "PBEsol": -1.14, "rev-vdW-DF2": -1.0}, {"member": "5 atoms", "note": "Its flat form's atoms differ in height by 0.8 Å, so that form isn't a level layer. In PBEsol its lone adatom is another, from a wider search.", "r²SCAN+rVV10": -2.93, "PBEsol": -2.61, "rev-vdW-DF2": -2.7}, {"member": "6 atoms", "note": "In PBEsol its lone adatom is another, from a wider search.", "r²SCAN+rVV10": -3.81, "PBEsol": -3.52, "rev-vdW-DF2": -3.51}], "agreement": {"margin": 0.05, "all methods": {"on_each_member's_sign": {"agree": 4, "disagree": 0, "too_close_to_tell": 1}, "on_each_pair's_order": {"agree": 9, "disagree": 0, "too_close_to_tell": 1}}, "PBEsol against r²SCAN+rVV10": {"on_each_member's_sign": {"agree": 4, "disagree": 0, "too_close_to_tell": 1}, "on_each_pair's_order": {"agree": 9, "disagree": 0, "too_close_to_tell": 1}, "mean_difference": 0.07, "mean_absolute_difference_as_percent_of_the_mean_size": 10.9, "mean_absolute_difference_in_changes_between_members_as_percent_of_their_mean_size": 12.5}, "rev-vdW-DF2 against r²SCAN+rVV10": {"on_each_member's_sign": {"agree": 4, "disagree": 0, "too_close_to_tell": 1}, "on_each_pair's_order": {"agree": 9, "disagree": 0, "too_close_to_tell": 1}, "mean_difference": 0.072, "mean_absolute_difference_as_percent_of_the_mean_size": 11.8, "mean_absolute_difference_in_changes_between_members_as_percent_of_their_mean_size": 12.4}}}, {"quantity": "binding of the last atom, against a lone adatom, in eV", "methods_and_checks": ["Slab DFT in our DFT code, on the lowest flat and heaped clusters that a search with learned potentials and DFT found. Each semilocal method relaxed those, and any hybrid's or VASP's values are single points. A positive binding is a gain. One that breaks or much stretches a bond of the slab counts as reacted, and is used only where no other was found, or where most clusters react. A cluster is heaped if an atom sits on top of others, or stands over 1.2 Å above one and clearly further from the slab, so an upright one counts. Any other is called flat, and can be tilted, puckered or even three-dimensional. Either may be a saddle. This method missed our own marks against measurements. In r²SCAN+rVV10, dimers' binding on metals had a median error of 47% (0.09 eV; always guessing the measured median gives 34%), too strong in 6 of 14, with the right sign in 10 of 11 changes over 0.1 eV. Lone atoms' binding, nearly all on metals, had a median error of 26% (0.53 eV; always guessing the measured median gives 15%), too strong in 21 of 26, with the right sign in 48 of 62 changes over 0.1 eV. Whether the flat cluster of six is the lower gave the observed wetting in 50 of 59 pairs, and wrongly said 'wets' in 9 and 'does not wet' in 0, while guessing that metals alone are wetted gets 50. No nitride, silica or passivated face was among these. The search can miss a form's lowest cluster, and the slab, its mesh or a sheet's cell can be too small. A search of twice the effort from another seed, on 25 random pairs whose surface mostly stays intact, ended over 0.1 eV lower for 8 of 129 structures and as much higher for 1 (by at most 1.2 eV, or 11% of that one's binding against free atoms). It found 6 forms that the first hadn't, and missed 3. With a denser mesh (and a metal one layer thicker) or a wider sheet, the binding per atom of 12 clusters of four against free atoms moved by at most 0.09 eV (2%). Heaped less flat moved by at most 0.11 eV (10% of its mean size), but for one case whose new search missed the lowest heap, by 2.0 eV."], "members": [{"member": "2 atoms", "note": "In PBEsol its lone adatom is another, from a wider search.", "r²SCAN+rVV10": 3.77, "PBEsol": 4.63, "rev-vdW-DF2": 5.01}, {"member": "3 atoms", "note": "In PBEsol its lone adatom is another, from a wider search.", "r²SCAN+rVV10": 4.52, "PBEsol": 5.31, "rev-vdW-DF2": 5.22}, {"member": "4 atoms", "note": "In PBEsol its lone adatom is another, from a wider search.", "r²SCAN+rVV10": 5.38, "PBEsol": 5.92, "rev-vdW-DF2": 5.76}, {"member": "5 atoms", "note": "Its flat form's atoms differ in height by 0.8 Å, so that form isn't a level layer. In PBEsol its lone adatom is another, from a wider search.", "r²SCAN+rVV10": 5.1, "PBEsol": 5.55, "rev-vdW-DF2": 5.76}, {"member": "6 atoms", "note": "In PBEsol its lone adatom is another, from a wider search.", "r²SCAN+rVV10": 5.82, "PBEsol": 6.33, "rev-vdW-DF2": 6.16}], "agreement": {"margin": 0.05, "all methods": {"on_each_member's_sign": {"agree": 5, "disagree": 0}, "on_each_pair's_order": {"agree": 9, "disagree": 0, "too_close_to_tell": 1}}, "PBEsol against r²SCAN+rVV10": {"on_each_member's_sign": {"agree": 5, "disagree": 0}, "on_each_pair's_order": {"agree": 10, "disagree": 0}, "mean_difference": 0.63, "mean_absolute_difference_as_percent_of_the_mean_size": 12.8, "mean_absolute_difference_in_changes_between_members_as_percent_of_their_mean_size": 22.2}, "rev-vdW-DF2 against r²SCAN+rVV10": {"on_each_member's_sign": {"agree": 5, "disagree": 0}, "on_each_pair's_order": {"agree": 9, "disagree": 0, "too_close_to_tell": 1}, "mean_difference": 0.664, "mean_absolute_difference_as_percent_of_the_mean_size": 13.5, "mean_absolute_difference_in_changes_between_members_as_percent_of_their_mean_size": 42.7}}}, {"quantity": "energy per atom over the bulk metal, in eV", "methods_and_checks": ["Slab DFT in our DFT code, on the lowest flat and heaped clusters that a search with learned potentials and DFT found. Each semilocal method relaxed those, and any hybrid's or VASP's values are single points. A positive binding is a gain. One that breaks or much stretches a bond of the slab counts as reacted, and is used only where no other was found, or where most clusters react. A cluster is heaped if an atom sits on top of others, or stands over 1.2 Å above one and clearly further from the slab, so an upright one counts. Any other is called flat, and can be tilted, puckered or even three-dimensional. Either may be a saddle. This method missed our own marks against measurements. In r²SCAN+rVV10, dimers' binding on metals had a median error of 47% (0.09 eV; always guessing the measured median gives 34%), too strong in 6 of 14, with the right sign in 10 of 11 changes over 0.1 eV. Lone atoms' binding, nearly all on metals, had a median error of 26% (0.53 eV; always guessing the measured median gives 15%), too strong in 21 of 26, with the right sign in 48 of 62 changes over 0.1 eV. Whether the flat cluster of six is the lower gave the observed wetting in 50 of 59 pairs, and wrongly said 'wets' in 9 and 'does not wet' in 0, while guessing that metals alone are wetted gets 50. No nitride, silica or passivated face was among these. The search can miss a form's lowest cluster, and the slab, its mesh or a sheet's cell can be too small. A search of twice the effort from another seed, on 25 random pairs whose surface mostly stays intact, ended over 0.1 eV lower for 8 of 129 structures and as much higher for 1 (by at most 1.2 eV, or 11% of that one's binding against free atoms). It found 6 forms that the first hadn't, and missed 3. With a denser mesh (and a metal one layer thicker) or a wider sheet, the binding per atom of 12 clusters of four against free atoms moved by at most 0.09 eV (2%). Heaped less flat moved by at most 0.11 eV (10% of its mean size), but for one case whose new search missed the lowest heap, by 2.0 eV."], "members": [{"member": "2 atoms", "note": "In PBEsol its lone adatom is another, from a wider search.", "r²SCAN+rVV10": 5.88, "PBEsol": 5.8, "rev-vdW-DF2": 5.53}, {"member": "3 atoms", "note": "In PBEsol its lone adatom is another, from a wider search.", "r²SCAN+rVV10": 5.0, "PBEsol": 4.8, "rev-vdW-DF2": 4.62}, {"member": "4 atoms", "note": "In PBEsol its lone adatom is another, from a wider search.", "r²SCAN+rVV10": 4.35, "PBEsol": 4.15, "rev-vdW-DF2": 4.03}, {"member": "5 atoms", "note": "Its flat form's atoms differ in height by 0.8 Å, so that form isn't a level layer. In PBEsol its lone adatom is another, from a wider search.", "r²SCAN+rVV10": 4.01, "PBEsol": 3.83, "rev-vdW-DF2": 3.68}, {"member": "6 atoms", "note": "In PBEsol its lone adatom is another, from a wider search.", "r²SCAN+rVV10": 3.67, "PBEsol": 3.49, "rev-vdW-DF2": 3.38}], "agreement": {"margin": 0.04, "all methods": {"on_each_member's_sign": {"agree": 5, "disagree": 0}, "on_each_pair's_order": {"agree": 10, "disagree": 0}}, "PBEsol against r²SCAN+rVV10": {"on_each_member's_sign": {"agree": 5, "disagree": 0}, "on_each_pair's_order": {"agree": 10, "disagree": 0}, "mean_difference": -0.168, "mean_absolute_difference_as_percent_of_the_mean_size": 3.7, "mean_absolute_difference_in_changes_between_members_as_percent_of_their_mean_size": 4.8}, "rev-vdW-DF2 against r²SCAN+rVV10": {"on_each_member's_sign": {"agree": 5, "disagree": 0}, "on_each_pair's_order": {"agree": 10, "disagree": 0}, "mean_difference": -0.334, "mean_absolute_difference_as_percent_of_the_mean_size": 7.3, "mean_absolute_difference_in_changes_between_members_as_percent_of_their_mean_size": 3.9}}}]}